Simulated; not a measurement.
{"material": "amorphous Si₅₄Al₄₁La₅ oxide", "family": "silicate, aluminate and oxynitride glasses", "design": {"Al": 41, "Mg": 0, "Sr": 0, "La": 5, "Y": 0, "Sc": 0, "Ta": 0, "Ti": 0, "nitrogen": 0}, "nominal_atomic_percent": {"Si": 19.5, "Al": 14.8, "La": 1.8, "O": 63.9}, "method": "One small cell of this glass, which a learned potential quenched from the melt. r²SCAN in the DFT code relaxed the atoms without spin, in a cell whose volume the potential had set, and HSE06 was run on the result. A gap lies between a cell's highest filled and lowest empty levels at Γ, so tail and defect states count. The formation energy is from the elements' crystals and O₂ and N₂ molecules, with no correction. The quench is many orders of magnitude faster than any real melt's, and the glass has no hydrogen or pores, so a deposited film may be denser or lighter. This composition may crystallise or unmix when it is really melted.", "check_against_measurements": "None of these values has been checked against measurements.", "atoms_in_the_cell": {"Al": 11, "La": 1, "O": 50, "Si": 16}, "shows_crystalline_order": false, "formation_energy_ev_per_atom": -2.996, "r2scan_gap_ev": 4.59, "hse06_gap_ev": 5.699, "relaxation": {"converged": true, "steps": 8, "energy_change_ev": -0.114, "largest_force_left_ev_per_angstrom": 0.049}, "structure_from_the_learned_potential": {"cubic_cell_side_angstrom": 10.268, "positions_angstrom": {"Al": [[3.851, 5.5, 1.285], [5.444, 9.583, 8.875], [5.989, 9.083, 5.717], [0.274, 10.06, 8.127], [8.111, 5.565, 5.922], [8.633, 5.304, 2.901], [1.126, 1.356, 5.402], [0.416, 4.381, 5.01], [8.522, 2.506, 6.211], [6.887, 2.334, 8.748], [9.57, 2.49, 9.387]], "La": [[5.082, 5.683, 4.396]], "O": [[4.063, 2.363, 6.325], [9.213, 4.154, 5.998], [5.372, 6.119, 0.792], [2.529, 7.598, 0.615], [10.146, 1.66, 2.033], [3.624, 9.358, 2.56], [6.131, 8.627, 7.456], [1.081, 8.791, 8.944], [1.488, 8.049, 3.03], [1.529, 6.137, 8.829], [5.283, 2.658, 4.03], [2.775, 4.657, 0.243], [10.13, 8.547, 4.93], [0.447, 3.735, 9.52], [5.963, 0.921, 8.801], [7.589, 5.558, 4.24], [1.685, 0.082, 1.369], [4.69, 6.254, 8.038], [9.604, 1.782, 4.809], [3.878, 8.844, 8.261], [7.715, 7.315, 1.219], [9.145, 9.503, 7.247], [0.817, 6.01, 4.708], [9.867, 3.96, 3.407], [6.81, 2.311, 6.07], [10.171, 0.819, 9.753], [1.005, 0.881, 7.015], [7.993, 2.484, 0.033], [9.451, 9.389, 1.497], [3.531, 1.705, 2.221], [4.128, 4.295, 2.551], [6.58, 5.31, 6.647], [3.543, 4.872, 5.694], [7.846, 4.577, 1.572], [8.572, 2.304, 7.944], [7.572, 8.808, 5.144], [1.9, 0.699, 4.016], [7.05, 6.302, 9.131], [1.599, 3.154, 5.529], [9.537, 6.913, 2.821], [10.231, 7.129, 0.348], [5.796, 2.706, 1.388], [5.95, 8.596, 10.191], [8.896, 6.943, 6.518], [6.05, 3.856, 8.715], [4.684, 7.763, 5.724], [5.287, 0.292, 5.262], [3.665, 6.687, 2.669], [2.513, 3.827, 7.948], [7.858, 2.307, 2.812]], "Si": [[8.891, 8.481, 6.045], [1.321, 7.452, 9.746], [0.427, 7.38, 4.002], [0.149, 0.368, 1.065], [9.221, 7.786, 1.381], [5.373, 1.868, 5.466], [2.671, 0.423, 2.643], [4.65, 2.789, 2.536], [6.457, 7.106, 0.177], [2.86, 7.978, 2.185], [9.392, 2.362, 3.252], [7.354, 3.066, 1.425], [4.653, 7.746, 7.388], [2.993, 3.59, 6.445], [6.091, 5.364, 8.199], [1.818, 4.565, 9.231]]}}, "structure_relaxed_by_dft": {"cubic_cell_side_angstrom": 10.268, "positions_angstrom": {"Al": [[3.898, 5.455, 1.28], [5.403, 9.586, 8.871], [5.997, 9.095, 5.724], [0.245, 10.068, 8.107], [8.121, 5.569, 5.94], [8.631, 5.305, 2.924], [1.142, 1.349, 5.41], [0.433, 4.369, 5.017], [8.533, 2.508, 6.239], [6.84, 2.337, 8.772], [9.558, 2.523, 9.406]], "La": [[5.082, 5.707, 4.412]], "O": [[4.102, 2.387, 6.352], [9.238, 4.149, 6.023], [5.429, 6.047, 0.785], [2.512, 7.651, 0.571], [10.142, 1.635, 2.052], [3.61, 9.324, 2.567], [6.125, 8.649, 7.459], [1.011, 8.784, 8.932], [1.47, 8.034, 2.998], [1.542, 6.138, 8.808], [5.294, 2.688, 4.061], [2.794, 4.65, 0.236], [10.142, 8.555, 4.936], [0.453, 3.753, 9.536], [5.915, 0.932, 8.812], [7.597, 5.549, 4.259], [1.707, 0.102, 1.356], [4.698, 6.269, 8.038], [9.623, 1.778, 4.823], [3.848, 8.839, 8.236], [7.715, 7.339, 1.185], [9.118, 9.545, 7.203], [0.785, 6.005, 4.687], [9.877, 3.94, 3.416], [6.838, 2.3, 6.059], [10.165, 0.846, 9.76], [0.996, 0.913, 7.032], [7.979, 2.489, 0.057], [9.488, 9.371, 1.452], [3.572, 1.677, 2.263], [4.128, 4.283, 2.582], [6.575, 5.304, 6.632], [3.524, 4.901, 5.702], [7.87, 4.57, 1.59], [8.549, 2.309, 7.974], [7.565, 8.791, 5.118], [1.91, 0.675, 4.026], [7.059, 6.33, 9.092], [1.635, 3.144, 5.52], [9.505, 6.923, 2.822], [10.24, 7.082, 0.345], [5.796, 2.715, 1.407], [5.866, 8.559, 10.182], [8.901, 6.953, 6.523], [6.041, 3.875, 8.722], [4.713, 7.757, 5.715], [5.274, 0.301, 5.266], [3.651, 6.671, 2.613], [2.515, 3.828, 7.949], [7.851, 2.305, 2.837]], "Si": [[8.874, 8.479, 6.027], [1.308, 7.452, 9.722], [0.414, 7.388, 3.992], [0.164, 0.368, 1.056], [9.229, 7.771, 1.355], [5.393, 1.87, 5.476], [2.687, 0.399, 2.647], [4.668, 2.785, 2.571], [6.453, 7.095, 0.148], [2.841, 7.959, 2.137], [9.387, 2.347, 3.272], [7.355, 3.067, 1.453], [4.662, 7.757, 7.382], [3.028, 3.6, 6.451], [6.09, 5.38, 8.184], [1.827, 4.575, 9.231]]}}, "run_times": ["a learned potential's quench at 7 K/ps in LAMMPS, 4 melts to a run, 4 runs (399 atoms): 4,347 to 4,374 s each on 4 vCPUs (AMD EPYC).", "a learned potential's quench of 6 small cells in LAMMPS (80 atoms): 234 s on 4 vCPUs (AMD EPYC).", "r²SCAN relaxation, 6 runs (78 to 83 atoms): 23 to 53 s each on 16 vCPUs (AMD EPYC, Intel Xeon).", "r²SCAN single point, 6 runs (78 to 83 atoms): 5 to 18 s each on 16 vCPUs (AMD EPYC, Intel Xeon).", "HSE06 single point, 6 runs (78 to 83 atoms): 10 to 23 s each on 16 vCPUs (AMD EPYC, Intel Xeon)."]}